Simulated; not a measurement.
{"series": "Sn clusters on monolayer WS₂", "what_changes": "the number of atoms", "about": "These values are gathered from the members' own records, and the series may have further members that aren't given here. A pair of members is compared in the methods that have both. The methods disagree on it if two put it in opposite orders, each by more than any stated margin, and it's otherwise too close to tell if one is within that margin. Signs are counted likewise. A percentage is null where the mean size is within the margin. Agreement between methods doesn't show that they're right.", "quantities": [{"quantity": "binding of the last atom, against a lone adatom, in eV", "methods_and_checks": ["Slab DFT in our DFT code, on the lowest flat and heaped clusters that a search with learned potentials and DFT found. Each semilocal method relaxed those, and any hybrid's or VASP's values are single points. A positive binding is a gain. One that breaks or much stretches a bond of the slab counts as reacted, and is used only where no other was found, or where most clusters react. A cluster is heaped if an atom sits on top of others, or stands over 1.2 Å above one and clearly further from the slab, so an upright one counts. Any other is called flat, and can be tilted, puckered or even three-dimensional. Either may be a saddle. This method missed our own marks against measurements. In r²SCAN+rVV10, dimers' binding on metals had a median error of 47% (0.09 eV; always guessing the measured median gives 34%), too strong in 6 of 14, with the right sign in 10 of 11 changes over 0.1 eV. Lone atoms' binding, nearly all on metals, had a median error of 26% (0.53 eV; always guessing the measured median gives 15%), too strong in 21 of 26, with the right sign in 48 of 62 changes over 0.1 eV. Whether the flat cluster of six is the lower gave the observed wetting in 50 of 59 pairs, and wrongly said 'wets' in 9 and 'does not wet' in 0, while guessing that metals alone are wetted gets 50. No nitride, silica or passivated face was among these. The search can miss a form's lowest cluster, and the slab, its mesh or a sheet's cell can be too small. A search of twice the effort from another seed, on 25 random pairs whose surface mostly stays intact, ended over 0.1 eV lower for 8 of 129 structures and as much higher for 1 (by at most 1.2 eV, or 11% of that one's binding against free atoms). It found 6 forms that the first hadn't, and missed 3. With a denser mesh (and a metal one layer thicker) or a wider sheet, the binding per atom of 12 clusters of four against free atoms moved by at most 0.09 eV (2%). Heaped less flat moved by at most 0.11 eV (10% of its mean size), but for one case whose new search missed the lowest heap, by 2.0 eV."], "members": [{"member": "2 atoms", "note": "Its own record lists doubts.", "r²SCAN+rVV10": 1.63, "PBEsol": 1.94, "rev-vdW-DF2": 1.77, "HSE06+D3(BJ)": 1.69}, {"member": "3 atoms", "note": "Its own record lists doubts.", "r²SCAN+rVV10": 1.92, "PBEsol": 2.06, "rev-vdW-DF2": 1.82}, {"member": "4 atoms", "note": "Its flat form's atoms differ in height by 0.9 Å, so that form isn't a level layer. Its own record lists doubts.", "r²SCAN+rVV10": 2.36, "PBEsol": 2.41, "rev-vdW-DF2": 2.32}, {"member": "5 atoms", "note": "Its own record lists doubts.", "r²SCAN+rVV10": 2.18, "PBEsol": 2.46, "rev-vdW-DF2": 2.09}, {"member": "6 atoms", "note": "Its flat form's atoms differ in height by 1.2 Å, so that form isn't a level layer. Its own record lists doubts.", "r²SCAN+rVV10": 2.54, "PBEsol": 2.72, "rev-vdW-DF2": 2.41}], "agreement": {"margin": 0.05, "all methods": {"on_each_member's_sign": {"agree": 5, "disagree": 0}, "on_each_pair's_order": {"agree": 8, "disagree": 0, "too_close_to_tell": 2}}, "PBEsol against r²SCAN+rVV10": {"on_each_member's_sign": {"agree": 5, "disagree": 0}, "on_each_pair's_order": {"agree": 9, "disagree": 0, "too_close_to_tell": 1}, "mean_difference": 0.192, "mean_absolute_difference_as_percent_of_the_mean_size": 9.0, "mean_absolute_difference_in_changes_between_members_as_percent_of_their_mean_size": 29.2}, "rev-vdW-DF2 against r²SCAN+rVV10": {"on_each_member's_sign": {"agree": 5, "disagree": 0}, "on_each_pair's_order": {"agree": 9, "disagree": 0, "too_close_to_tell": 1}, "mean_difference": -0.044, "mean_absolute_difference_as_percent_of_the_mean_size": 4.7, "mean_absolute_difference_in_changes_between_members_as_percent_of_their_mean_size": 26.5}}}, {"quantity": "heaped less flat, for the whole cluster (positive if flat is lower), in eV", "methods_and_checks": ["Slab DFT in our DFT code, on the lowest flat and heaped clusters that a search with learned potentials and DFT found. Each semilocal method relaxed those, and any hybrid's or VASP's values are single points. A positive binding is a gain. One that breaks or much stretches a bond of the slab counts as reacted, and is used only where no other was found, or where most clusters react. A cluster is heaped if an atom sits on top of others, or stands over 1.2 Å above one and clearly further from the slab, so an upright one counts. Any other is called flat, and can be tilted, puckered or even three-dimensional. Either may be a saddle. This method missed our own marks against measurements. In r²SCAN+rVV10, dimers' binding on metals had a median error of 47% (0.09 eV; always guessing the measured median gives 34%), too strong in 6 of 14, with the right sign in 10 of 11 changes over 0.1 eV. Lone atoms' binding, nearly all on metals, had a median error of 26% (0.53 eV; always guessing the measured median gives 15%), too strong in 21 of 26, with the right sign in 48 of 62 changes over 0.1 eV. Whether the flat cluster of six is the lower gave the observed wetting in 50 of 59 pairs, and wrongly said 'wets' in 9 and 'does not wet' in 0, while guessing that metals alone are wetted gets 50. No nitride, silica or passivated face was among these. The search can miss a form's lowest cluster, and the slab, its mesh or a sheet's cell can be too small. A search of twice the effort from another seed, on 25 random pairs whose surface mostly stays intact, ended over 0.1 eV lower for 8 of 129 structures and as much higher for 1 (by at most 1.2 eV, or 11% of that one's binding against free atoms). It found 6 forms that the first hadn't, and missed 3. With a denser mesh (and a metal one layer thicker) or a wider sheet, the binding per atom of 12 clusters of four against free atoms moved by at most 0.09 eV (2%). Heaped less flat moved by at most 0.11 eV (10% of its mean size), but for one case whose new search missed the lowest heap, by 2.0 eV."], "members": [{"member": "3 atoms", "note": "Its own record lists doubts.", "r²SCAN+rVV10": 0.32, "PBEsol": 0.18, "rev-vdW-DF2": 0.18}, {"member": "4 atoms", "note": "Its flat form's atoms differ in height by 0.9 Å, so that form isn't a level layer. Its own record lists doubts.", "r²SCAN+rVV10": 0.4, "PBEsol": 0.02, "HSE06+D3(BJ)": 0.68}, {"member": "5 atoms", "note": "Its own record lists doubts.", "r²SCAN+rVV10": -0.88, "PBEsol": -0.93, "rev-vdW-DF2": -0.77}, {"member": "6 atoms", "note": "Its flat form's atoms differ in height by 1.2 Å, so that form isn't a level layer. Its own record lists doubts.", "r²SCAN+rVV10": -1.09, "PBEsol": -1.14, "rev-vdW-DF2": -0.92, "HSE06+D3(BJ)": -0.65}], "agreement": {"margin": 0.05, "all methods": {"on_each_member's_sign": {"agree": 3, "disagree": 0, "too_close_to_tell": 1}, "on_each_pair's_order": {"agree": 5, "disagree": 1}}, "PBEsol against r²SCAN+rVV10": {"on_each_member's_sign": {"agree": 3, "disagree": 0, "too_close_to_tell": 1}, "on_each_pair's_order": {"agree": 5, "disagree": 1}, "mean_difference": -0.155, "mean_absolute_difference_as_percent_of_the_mean_size": 23.0, "mean_absolute_difference_in_changes_between_members_as_percent_of_their_mean_size": 19.0}, "rev-vdW-DF2 against r²SCAN+rVV10": {"on_each_member's_sign": {"agree": 3, "disagree": 0}, "on_each_pair's_order": {"agree": 3, "disagree": 0}, "mean_difference": 0.0467, "mean_absolute_difference_as_percent_of_the_mean_size": 18.3, "mean_absolute_difference_in_changes_between_members_as_percent_of_their_mean_size": 22.0}, "HSE06+D3(BJ) against r²SCAN+rVV10": {"on_each_member's_sign": {"agree": 2, "disagree": 0}, "on_each_pair's_order": {"agree": 1, "disagree": 0}, "mean_difference": 0.36, "mean_absolute_difference_as_percent_of_the_mean_size": 48.3, "mean_absolute_difference_in_changes_between_members_as_percent_of_their_mean_size": 10.7}}}]}